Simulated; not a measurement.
{"series": "Guests at the (20-21)[1-210] symmetric tilt boundary of Ru (hcp)", "what_changes": "the guest", "about": "These values are gathered from the members' own records, and the series may have further members that aren't given here. A pair of members is compared in the methods that have both. The methods disagree on it if two put it in opposite orders, each by more than any stated margin, and it's otherwise too close to tell if one is within that margin. Signs are counted likewise. A percentage is null where the mean size is within the margin. Agreement between methods doesn't show that they're right.", "quantities": [{"quantity": "segregation energy, in eV: the guest's lowest form at the boundary less its lowest in the bulk, so negative where it's bound", "methods_and_checks": [{"for": ["H", "B", "C", "N", "O", "F", "Mg", "Al", "Si", "P", "S", "Cl", "Ti", "Ni", "Cu", "Zn", "Ge", "Zr", "Mo", "Pd", "Ag", "In", "Sn", "Ta", "W"], "about": "r²SCAN relaxations, from a learned potential's search, with the other methods as single points on those structures, scaled to their own lattices. They're at 0 K, with one guest in a small periodic cell. In our tests on 14 cases in metals, twice the area moved the lowest segregation energy by 0.04 eV on average (6% of the mean size, and at most 0.20 eV), and the change in the work of separation by 0.05 eV on average (5% of the mean size, and at most 0.39 eV). Harder searches on other potentials found a form over 0.05 eV lower, in the bulk or at the boundary, in none of 40 random cases, and on the faces in 1 of 40. This sort missed its lab check, of segregation energies in metals. Differences between guests' enthalpies in one metal were off by 0.43 eV, or 139% of their measured size. The median of three of our higher-energy boundaries stood for a polycrystal. Ours is the lowest site's energy at 0 K, while a measurement is made hot, and averages over many sites."}, {"for": ["Cr", "Mn", "Co"], "about": "r²SCAN relaxations, from a learned potential's search, with the other methods as single points on those structures, scaled to their own lattices. They're at 0 K, with one guest in a small periodic cell. In our tests on 14 cases in metals, twice the area moved the lowest segregation energy by 0.04 eV on average (6% of the mean size, and at most 0.20 eV), and the change in the work of separation by 0.05 eV on average (5% of the mean size, and at most 0.39 eV). Harder searches on other potentials found a form over 0.05 eV lower, in the bulk or at the boundary, in none of 40 random cases, and on the faces in 1 of 40. This sort missed its lab check, of segregation energies in metals. Differences between guests' enthalpies in one metal were off by 0.43 eV, or 139% of their measured size. The median of three of our higher-energy boundaries stood for a polycrystal. Ours is the lowest site's energy at 0 K, while a measurement is made hot, and averages over many sites."}], "members": [{"member": "H", "r²SCAN": -0.25, "PBEsol": -0.27, "RPBE": -0.23}, {"member": "B", "r²SCAN": -1.56, "PBEsol": -1.63, "RPBE": -1.45}, {"member": "C", "r²SCAN": -1.26, "PBEsol": -1.34, "RPBE": -1.15}, {"member": "N", "r²SCAN": -1.26, "PBEsol": -1.32, "RPBE": -1.16}, {"member": "O", "r²SCAN": -1.19, "PBEsol": -1.3, "RPBE": -1.06}, {"member": "F", "r²SCAN": -1.66, "PBEsol": -1.67, "RPBE": -1.53}, {"member": "Mg"}, {"member": "Al"}, {"member": "Si", "r²SCAN": -0.66, "PBEsol": -0.68, "RPBE": -0.64}, {"member": "P", "r²SCAN": -1.37, "PBEsol": -1.32, "RPBE": -1.29}, {"member": "S", "r²SCAN": -1.59, "PBEsol": -1.59, "RPBE": -1.43}, {"member": "Cl", "r²SCAN": -1.48, "PBEsol": -1.44, "RPBE": -1.34}, {"member": "Ti", "r²SCAN": -0.49, "PBEsol": -0.5, "RPBE": -0.48}, {"member": "Cr", "r²SCAN": -0.16}, {"member": "Mn", "r²SCAN": -0.41, "RPBE": -0.22}, {"member": "Co", "r²SCAN": -0.34, "PBEsol": -0.34, "RPBE": -0.29}, {"member": "Ni", "r²SCAN": -0.41, "PBEsol": -0.43, "RPBE": -0.37}, {"member": "Cu"}, {"member": "Zn"}, {"member": "Ge", "PBEsol": -0.66, "RPBE": -0.59}, {"member": "Zr", "PBEsol": -1.01, "RPBE": -0.93}, {"member": "Mo", "r²SCAN": -0.21, "PBEsol": -0.22, "RPBE": -0.19}, {"member": "Pd", "PBEsol": -0.54}, {"member": "Ag"}, {"member": "In", "r²SCAN": -1.14, "PBEsol": -1.15, "RPBE": -1.08}, {"member": "Sn", "r²SCAN": -1.01, "PBEsol": -1.03, "RPBE": -0.95}, {"member": "Ta", "r²SCAN": -0.54, "RPBE": -0.51}, {"member": "W", "r²SCAN": -0.2, "PBEsol": -0.24, "RPBE": -0.19}]}, {"quantity": "change in the ideal work of separation, in eV for each guest, when the boundary is parted into two free faces, with the guest in its lowest form on or just under either face", "methods_and_checks": [{"for": ["H", "B", "C", "N", "O", "F", "Mg", "Al", "Si", "P", "S", "Cl", "Ti", "Ni", "Cu", "Zn", "Ge", "Zr", "Mo", "Pd", "Ag", "In", "Sn", "Ta", "W"], "about": "r²SCAN relaxations, from a learned potential's search, with the other methods as single points on those structures, scaled to their own lattices. They're at 0 K, with one guest in a small periodic cell. In our tests on 14 cases in metals, twice the area moved the lowest segregation energy by 0.04 eV on average (6% of the mean size, and at most 0.20 eV), and the change in the work of separation by 0.05 eV on average (5% of the mean size, and at most 0.39 eV). Harder searches on other potentials found a form over 0.05 eV lower, in the bulk or at the boundary, in none of 40 random cases, and on the faces in 1 of 40. This sort passed its lab check, of the sign of a guest's effect on cohesion in metals. Most of those measurements are loose, and the size of the change is unchecked."}, {"for": ["Cr", "Mn", "Co"], "about": "r²SCAN relaxations, from a learned potential's search, with the other methods as single points on those structures, scaled to their own lattices. They're at 0 K, with one guest in a small periodic cell. In our tests on 14 cases in metals, twice the area moved the lowest segregation energy by 0.04 eV on average (6% of the mean size, and at most 0.20 eV), and the change in the work of separation by 0.05 eV on average (5% of the mean size, and at most 0.39 eV). Harder searches on other potentials found a form over 0.05 eV lower, in the bulk or at the boundary, in none of 40 random cases, and on the faces in 1 of 40. This sort passed its lab check, of the sign of a guest's effect on cohesion in metals. Most of those measurements are loose, and the size of the change is unchecked."}], "members": [{"member": "H", "note": "In r²SCAN, on the faces, the cell without the guest is magnetic, which may be an artefact.", "r²SCAN": -0.76, "PBEsol": -0.68, "RPBE": -0.7}, {"member": "B", "note": "In r²SCAN, on the faces, the cell without the guest is magnetic, which may be an artefact.", "r²SCAN": -0.59, "PBEsol": -0.52, "RPBE": -0.44}, {"member": "C", "note": "In r²SCAN, on the faces, the cell without the guest is magnetic, which may be an artefact.", "r²SCAN": -0.89, "PBEsol": -0.78, "RPBE": -0.79}, {"member": "N", "note": "In r²SCAN, on the faces, the cell without the guest is magnetic, which may be an artefact.", "r²SCAN": -1.65, "PBEsol": -1.6, "RPBE": -1.62}, {"member": "O", "note": "In r²SCAN, on the faces, the cell without the guest is magnetic, which may be an artefact.", "r²SCAN": -2.98, "PBEsol": -3.08, "RPBE": -3.11}, {"member": "F", "note": "In r²SCAN, on the faces, the cell without the guest is magnetic, which may be an artefact.", "r²SCAN": -3.69, "PBEsol": -3.93, "RPBE": -3.76}, {"member": "Mg", "note": "In r²SCAN, on the faces, the cell without the guest is magnetic, which may be an artefact.", "PBEsol": -1.23, "RPBE": -0.83}, {"member": "Al", "note": "In r²SCAN, on the faces, the cell without the guest is magnetic, which may be an artefact.", "r²SCAN": -0.6, "PBEsol": -0.67, "RPBE": -0.48}, {"member": "Si", "note": "In r²SCAN, on the faces, the cell without the guest is magnetic, which may be an artefact.", "r²SCAN": -0.92, "PBEsol": -0.9, "RPBE": -0.78}, {"member": "P", "note": "In r²SCAN, on the faces, the cell without the guest is magnetic, which may be an artefact.", "r²SCAN": -1.84, "PBEsol": -1.69, "RPBE": -1.71}, {"member": "S", "note": "In r²SCAN, on the faces, the cell without the guest is magnetic, which may be an artefact.", "r²SCAN": -3.53, "PBEsol": -3.38, "RPBE": -3.39}, {"member": "Cl", "note": "In r²SCAN, on the faces, the cell without the guest is magnetic, which may be an artefact.", "r²SCAN": -5.07, "PBEsol": -4.87, "RPBE": -4.88}, {"member": "Ti", "note": "In r²SCAN, on the faces, the cell without the guest is magnetic, which may be an artefact.", "r²SCAN": -0.06, "PBEsol": -0.14, "RPBE": 0.0}, {"member": "Cr", "r²SCAN": -0.25}, {"member": "Mn", "r²SCAN": -0.49, "RPBE": -0.28}, {"member": "Co", "note": "In r²SCAN, on the faces, the cell without the guest is magnetic, which may be an artefact.", "r²SCAN": -0.42, "PBEsol": -0.07, "RPBE": -0.17}, {"member": "Ni", "note": "In r²SCAN, on the faces, the cell without the guest is magnetic, which may be an artefact.", "r²SCAN": -0.35, "PBEsol": -0.36, "RPBE": -0.36}, {"member": "Cu", "note": "In r²SCAN, on the faces, the cell without the guest is magnetic, which may be an artefact.", "PBEsol": -0.72, "RPBE": -0.62}, {"member": "Zn", "note": "In r²SCAN, on the faces, the cell without the guest is magnetic, which may be an artefact.", "r²SCAN": -0.82, "PBEsol": -0.91, "RPBE": -0.8}, {"member": "Ge", "note": "In r²SCAN, on the faces, the cell without the guest is magnetic, which may be an artefact.", "r²SCAN": -1.43, "PBEsol": -1.42, "RPBE": -1.3}, {"member": "Zr", "note": "In r²SCAN, on the faces, the cell without the guest is magnetic, which may be an artefact.", "r²SCAN": -0.7, "PBEsol": -0.77, "RPBE": -0.53}, {"member": "Mo", "note": "In r²SCAN, on the faces, the cell without the guest is magnetic, which may be an artefact.", "r²SCAN": -0.18, "PBEsol": -0.15, "RPBE": -0.18}, {"member": "Pd", "note": "In r²SCAN, on the faces, the cell without the guest is magnetic, which may be an artefact."}, {"member": "Ag", "note": "In r²SCAN, on the faces, the cell without the guest is magnetic, which may be an artefact.", "r²SCAN": -1.2, "PBEsol": -1.15, "RPBE": -1.34}, {"member": "In", "note": "In r²SCAN, on the faces, the cell without the guest is magnetic, which may be an artefact.", "r²SCAN": -1.56, "PBEsol": -1.62, "RPBE": -1.49}, {"member": "Sn", "note": "In r²SCAN, on the faces, the cell without the guest is magnetic, which may be an artefact.", "r²SCAN": -1.73, "PBEsol": -1.77, "RPBE": -1.6}, {"member": "Ta", "note": "In r²SCAN, on the faces, the cell without the guest is magnetic, which may be an artefact.", "r²SCAN": 0.08, "PBEsol": 0.14, "RPBE": 0.1}, {"member": "W", "note": "In r²SCAN, on the faces, the cell without the guest is magnetic, which may be an artefact.", "r²SCAN": -0.2, "PBEsol": -0.15, "RPBE": -0.19}]}]}